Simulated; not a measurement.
{"series": "O replaced by 2 X (5.6 per nm², or 3/2 for each (1×1) cell of the unreconstructed face), on a rearranged form of bare monoclinic ZrO₂(001)", "what_changes": "the halogen X", "about": "These values are gathered from the members' own records, and the series may have further members that aren't given here. A pair of members is compared in the methods that have both. The methods disagree on it if two put it in opposite orders, each by more than any stated margin, and it's otherwise too close to tell if one is within that margin. Signs are counted likewise. A percentage is null where the mean size is within the margin. Agreement between methods doesn't show that they're right.", "quantities": [{"quantity": "the mean energy of O(surface) + 2 HX(g) → 2 X(surface) + H₂O(g), in eV", "methods_and_checks": ["r²SCAN+rVV10, on the lowest structures that a search on learned potentials and DFT's relaxations found. A mean or a change counts from the starting surface. RPBE, rev-vdW-DF2 and HSE06 are single points on the r²SCAN+rVV10 structures and lattice, and of those only rev-vdW-DF2 has dispersion. The cell keeps the untreated lattice, so a modified layer can be strained. Energies have no zero-point, thermal or spin–orbit terms, and none is a barrier. These values haven't been checked against measurements. The starting surface is a rearranged form, which a search with nothing added found below the surface as it was first made."], "members": [{"member": "F", "note": "The added atoms lie on the surface, and break none of its back bonds.", "r²SCAN+rVV10": -2.44, "RPBE": -1.73, "rev-vdW-DF2": -2.15, "HSE06": -2.14}, {"member": "Cl", "note": "Back bonds broken in the cell, besides those of the atoms that were exchanged: 5. Added atoms that lie beneath a neighbour: 4. Atoms other than H, N, O, S and halogens that lie over 1.2 Å from the starting places that they best match: 3 Zr (up to 3.9 Å; 2 lifted by over 1.5 Å, and at most 2.8). New bonds among the surface's own atoms: 4 Zr–O.", "r²SCAN+rVV10": -1.43, "RPBE": -0.69, "rev-vdW-DF2": -1.23, "HSE06": -1.15}, {"member": "Br", "note": "Back bonds broken in the cell, besides those of the atoms that were exchanged: 5. Added atoms that lie beneath a neighbour: 3. Atoms other than H, N, O, S and halogens that lie over 1.2 Å from the starting places that they best match: 3 Zr (up to 4.1 Å; 2 lifted by over 1.5 Å, and at most 3.0). New bonds among the surface's own atoms: 4 Zr–O.", "r²SCAN+rVV10": -1.31, "RPBE": -0.43, "rev-vdW-DF2": -1.09, "HSE06": -0.97}], "agreement": {"margin": 0.03, "all methods": {"on_each_member's_sign": {"agree": 3, "disagree": 0}, "on_each_pair's_order": {"agree": 3, "disagree": 0}}, "RPBE against r²SCAN+rVV10": {"on_each_member's_sign": {"agree": 3, "disagree": 0}, "on_each_pair's_order": {"agree": 3, "disagree": 0}, "mean_difference": 0.777, "mean_absolute_difference_as_percent_of_the_mean_size": 45.0, "mean_absolute_difference_in_changes_between_members_as_percent_of_their_mean_size": 15.0}, "rev-vdW-DF2 against r²SCAN+rVV10": {"on_each_member's_sign": {"agree": 3, "disagree": 0}, "on_each_pair's_order": {"agree": 3, "disagree": 0}, "mean_difference": 0.237, "mean_absolute_difference_as_percent_of_the_mean_size": 13.7, "mean_absolute_difference_in_changes_between_members_as_percent_of_their_mean_size": 8.0}, "HSE06 against r²SCAN+rVV10": {"on_each_member's_sign": {"agree": 3, "disagree": 0}, "on_each_pair's_order": {"agree": 3, "disagree": 0}, "mean_difference": 0.307, "mean_absolute_difference_as_percent_of_the_mean_size": 17.8, "mean_absolute_difference_in_changes_between_members_as_percent_of_their_mean_size": 5.3}}}, {"quantity": "the rise of the vacuum level over the slab's inside, in eV", "methods_and_checks": [{"for": ["F"], "about": "r²SCAN+rVV10, on the lowest structures that a search on learned potentials and DFT's relaxations found. A mean or a change counts from the starting surface. RPBE, rev-vdW-DF2 and HSE06 are single points on the r²SCAN+rVV10 structures and lattice, and of those only rev-vdW-DF2 has dispersion. The cell keeps the untreated lattice, so a modified layer can be strained. Energies have no zero-point, thermal or spin–orbit terms, and none is a barrier. These values haven't been checked against measurements. The starting surface is a rearranged form, which a search with nothing added found below the surface as it was first made."}, {"for": ["Cl", "Br"], "about": "r²SCAN+rVV10, on the lowest structures that a search on learned potentials and DFT's relaxations found. A mean or a change counts from the starting surface. RPBE, rev-vdW-DF2 and HSE06 are single points on the r²SCAN+rVV10 structures and lattice, and of those only rev-vdW-DF2 has dispersion. The cell keeps the untreated lattice, so a modified layer can be strained. Energies have no zero-point, thermal or spin–orbit terms, and none is a barrier. These values haven't been checked against measurements. The starting surface is a rearranged form, which a search with nothing added found below the surface as it was first made. A rebuilt layer's shift of levels depends on the structure that its search ended in, which all the methods share. In 76 such layers a second search moved it by a mean 22% (0.24 eV) in r²SCAN+rVV10, and by up to 2 eV, with a change of sign. It moved 78 plain overlayers' shifts by a mean 4%, and seven of those by 0.05 to 0.5 eV."}], "members": [{"member": "F", "r²SCAN+rVV10": 0.79, "RPBE": 0.78, "rev-vdW-DF2": 0.75, "HSE06": 0.84}, {"member": "Cl", "r²SCAN+rVV10": 0.84, "RPBE": 0.89, "rev-vdW-DF2": 0.75, "HSE06": 0.83}, {"member": "Br", "r²SCAN+rVV10": 0.71, "RPBE": 0.73, "rev-vdW-DF2": 0.59, "HSE06": 0.7}], "agreement": {"margin": 0.03, "all methods": {"on_each_member's_sign": {"agree": 3, "disagree": 0}, "on_each_pair's_order": {"agree": 2, "disagree": 0, "too_close_to_tell": 1}}, "RPBE against r²SCAN+rVV10": {"on_each_member's_sign": {"agree": 3, "disagree": 0}, "on_each_pair's_order": {"agree": 3, "disagree": 0}, "mean_difference": 0.02, "mean_absolute_difference_as_percent_of_the_mean_size": 3.4, "mean_absolute_difference_in_changes_between_members_as_percent_of_their_mean_size": 46.2}, "rev-vdW-DF2 against r²SCAN+rVV10": {"on_each_member's_sign": {"agree": 3, "disagree": 0}, "on_each_pair's_order": {"agree": 2, "disagree": 0, "too_close_to_tell": 1}, "mean_difference": -0.0833, "mean_absolute_difference_as_percent_of_the_mean_size": 10.7, "mean_absolute_difference_in_changes_between_members_as_percent_of_their_mean_size": 61.5}, "HSE06 against r²SCAN+rVV10": {"on_each_member's_sign": {"agree": 3, "disagree": 0}, "on_each_pair's_order": {"agree": 2, "disagree": 0, "too_close_to_tell": 1}, "mean_difference": 0.01, "mean_absolute_difference_as_percent_of_the_mean_size": 3.0, "mean_absolute_difference_in_changes_between_members_as_percent_of_their_mean_size": 46.2}}}, {"quantity": "the energy to take off ZrX₄(g), in eV", "methods_and_checks": ["r²SCAN+rVV10. Each value is one local removal from the lowest structure that a search found, with ligands from within 5 Å. What stays behind was only relaxed, so a value is an upper bound, and can jump by several eV between members with the atom that was within reach and how well its hole heals. All the methods share those structures, so their agreement doesn't make such a jump a trend in etching. None has been checked against a measurement. RPBE, rev-vdW-DF2 and HSE06 are single points on the r²SCAN+rVV10 structures and lattice, and of those only rev-vdW-DF2 has dispersion. The cell keeps the untreated lattice, so a modified layer can be strained. Energies have no zero-point, thermal or spin–orbit terms, and none is a barrier."], "members": [{"member": "F", "note": "Bonds cut: 3 Zr–O and 3 Zr–F. It had 4 of its 4 ligands already.", "r²SCAN+rVV10": 4.68, "RPBE": 1.81, "rev-vdW-DF2": 3.83, "HSE06": 3.38}, {"member": "Cl", "note": "Bonds cut: 1 Zr–O and 6 Zr–Cl. It had 4 of its 4 ligands, but by the net change it left 1 of those behind, and took 1 from other atoms.", "r²SCAN+rVV10": 2.99, "RPBE": 0.63, "rev-vdW-DF2": 2.58, "HSE06": 1.98}, {"member": "Br", "note": "Bonds cut: 1 Zr–O and 5 Zr–Br. It had 4 of its 4 ligands already. With the rest in its lowest known form it would be 1.57 eV in r²SCAN+rVV10.", "r²SCAN+rVV10": 2.3, "RPBE": -0.54, "rev-vdW-DF2": 1.91, "HSE06": 1.02}], "agreement": {"margin": 0.03, "all methods": {"on_each_member's_sign": {"agree": 2, "disagree": 1}, "on_each_pair's_order": {"agree": 3, "disagree": 0}}, "RPBE against r²SCAN+rVV10": {"on_each_member's_sign": {"agree": 2, "disagree": 1}, "on_each_pair's_order": {"agree": 3, "disagree": 0}, "mean_difference": -2.69, "mean_absolute_difference_as_percent_of_the_mean_size": 80.9, "mean_absolute_difference_in_changes_between_members_as_percent_of_their_mean_size": 21.4}, "rev-vdW-DF2 against r²SCAN+rVV10": {"on_each_member's_sign": {"agree": 3, "disagree": 0}, "on_each_pair's_order": {"agree": 3, "disagree": 0}, "mean_difference": -0.55, "mean_absolute_difference_as_percent_of_the_mean_size": 16.5, "mean_absolute_difference_in_changes_between_members_as_percent_of_their_mean_size": 19.3}, "HSE06 against r²SCAN+rVV10": {"on_each_member's_sign": {"agree": 3, "disagree": 0}, "on_each_pair's_order": {"agree": 3, "disagree": 0}, "mean_difference": -1.2, "mean_absolute_difference_as_percent_of_the_mean_size": 36.0, "mean_absolute_difference_in_changes_between_members_as_percent_of_their_mean_size": 12.2}}}]}